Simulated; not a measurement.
{"formula": "Ag2ZnF8", "space_group": "P4/mcc", "property": "elastic stiffness", "method": {"name": "r²SCAN, from the stresses under strains of about 1% with the atoms relaxed, at 0 K", "program": "dft", "known_error": "In our tests of r²SCAN on semiconductors and insulators without moments, the bulk modulus was typically 6% from the measured one (167 crystals), and the shear modulus 4%, mostly too high (57)."}, "notes": ["The constants are the independent ones, in Voigt's notation, with x along a and y in the plane of a and b.", "The first three moduli are a polycrystal's, as Hill's means of Reuss's and Voigt's bounds, and they give the sound speeds and the Debye temperature. The hydrostatic bulk modulus is a single crystal's, in the limit of zero pressure. The minimum conductivity is Cahill's estimate of what vibrations alone would carry in the same solid fully disordered, at high temperature, and isn't the crystal's.", "An elastically stable crystal can still have unstable vibrations.", "The remaining notes are on the crystal's structure and ground state.", "In our tests on oxides and fluorides of Cu or Ag that is beyond divalent, the gap in r²SCAN was typically 45 to 65% narrower than HSE06's, which may itself be too wide."], "values": {"bulk_modulus_GPa": 43.1, "shear_modulus_GPa": 24.4, "young_modulus_GPa": 61.5, "poisson_ratio": 0.26, "elastically_stable": true, "elastic_constants_GPa": {"C11": 53.5, "C12": 25.2, "C13": 32.7, "C33": 136, "C44": 26.2, "C66": 26.1}, "density_g_per_cm3": 4.89, "hydrostatic_bulk_modulus_GPa": 39.0, "bulk_modulus_bounds_GPa": [39.0, 47.2], "shear_modulus_bounds_GPa": [22.9, 25.9], "universal_anisotropy_index": 0.86, "bulk_over_shear_modulus": 1.77, "young_moduli_along_x_y_z_GPa": [39.1, 39.1, 109], "linear_compressibilities_along_x_y_z_per_TPa": [12.1, 12.1, 1.55], "longitudinal_sound_speed_km_per_s": 3.93, "transverse_sound_speed_km_per_s": 2.23, "mean_sound_speed_km_per_s": 2.48, "debye_temperature_K": 311, "minimum_lattice_thermal_conductivity_W_per_m_K": 0.83}, "structure": {"cell": {"a": 5.458, "c": 9.87}, "sites": [["Zn", "2a", 0, 0, 0.25], ["Ag", "4e", 0, 0.5, 0], ["F", "16n", 0.1559, 0.2953, 0.1341]], "relaxed_in": "r²SCAN", "starting_structure": "a guess, made by putting other elements into a known structure and scaling its cell"}, "ground_state": {"method": "r²SCAN", "program": "dft", "energy_above_hull_meV_per_atom": 28, "magnetic_order": "none"}, "notes_on_the_results": {"notes": ["The remaining notes are on the crystal's structure and ground state.", "The crystal lies 28 meV per atom above another structure of this formula, one built by analogy with a form of ZnAu₂F₈, in space group P2_1/c."]}, "run_times": {"this_property": ["r²SCAN relaxation in a fixed cell for the elastic constants, 5 runs (22 atoms, 64 k-points): from 7 s (1 step) to 29 s (5 steps) on 16 vCPUs, summing to 85 s."]}}